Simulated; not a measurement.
{"material": "HfO2 with Si on 12.5% of the cation sites, as a (111) film at +2% biaxial strain", "wanted": "its polar phase's reversal", "method": "Plane-wave PAW r²SCAN+rVV10 relaxations, in a cell of 96 sites, from starts that the learned potential PET-MAD proposed.", "no_result": "No stress-free polar phase was found for this composition, so there was no plane from which to strain a film.", "run_times": ["one phase's search with PET-MAD, and its r²SCAN+rVV10 relaxations, 10 runs (96 atoms): 308 to 1,415 s each on 4 vCPUs (AMD EPYC)."]}